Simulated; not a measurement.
{"material": "Fd-3m Ag₂MoO₄(110) on P2₁/m HfS₃(001)", "family": "junctions of semiconductors and insulators", "design": {"substrate": "HfS3", "film": "Ag2MoO4", "fit": 1}, "method": "One abrupt interface between two stoichiometric slabs in vacuum, at 0 K, with the film strained to the substrate. Indices are on the axes of each space group's standard setting. Each crystal was relaxed beforehand in r²SCAN+rVV10 in VASP. The learned potential PET-MAD ranked its faces and endings, and with D3 chose the arrangement, and but for magnetic metals and some other magnets set the film's thinning and inner displacements and each slab's far face, which DFT holds as they are. r²SCAN+rVV10 in our DFT code (PAW, 480 eV, dipole correction) relaxed up to 6 Å on each side of the interface, and the same atoms of each slab alone, for up to three pairs of endings. The values are those of the pair with the highest work of separation less the cost of its two cuts, which is the potential's less what the bare slabs gain in DFT. Band edges are those of the unstrained bulk crystals in HSE06, plus any spin–orbit shift from r²SCAN in VASP, lined up by the atoms' potentials in each slab's middle, and followed to the interface along any field there.", "check_against_measurements": {"summary": "The valence offsets were compared with published measurements on 103 pairs, whatever face was measured, and the conduction offsets on 40, many of them derived from measured gaps. They were 0.91 and 0.93 eV off (root mean square). Half of the valence offsets were within 0.38 eV, but 19 missed by over 1 eV, and the worst by 3.9 eV. Sorted afterwards, those with a face that is said to be made neutral by a partly filled plane, or with a warning of a field, did no better than predicting no change, and those with a gap of over 6 eV were about 1.2 eV off. The work and the dipole are unchecked. About a fifth of the library was added after this comparison: most of its magnets, ordered alloys and semimetals, every crystal of over 24 atoms, and those with Pr, Nd or a noble gas.", "properties": {"valence offset": {"bar": "missed, with a mean error in a change of 0.92 eV, against a bar of 0.35 and 1.76 for predicting no change", "least_change_taken_as_resolved": "0.95 eV"}, "conduction offset": {"bar": "missed, with a mean error in a change of 0.70 eV, against a bar of 0.35 and 1.42 for predicting no change", "least_change_taken_as_resolved": "0.95 eV"}}}, "known_limit": "Our DFT code often warns that a k-mesh, which is shifted off Γ, lacks the crystal's symmetry. For 107 bulk crystals with that warning, the HSE06 gaps were within 0.1 eV of VASP's. Its effect on the slabs is untested.", "warnings": ["Nothing tests how far the two crystals would react in time, or whether this interface could be grown. Other faces, endings or oxygen contents can give very different values."], "caution": "Some of these results are doubtful; see the notes after them.", "substrate": {"formula": "HfS3", "space_group": "P2_1/m", "lattice_lengths_A": [5.096, 3.591, 8.996], "face": "(001)", "cells_in_the_ending": 1, "outer_planes_before_relaxing": "S₂, Hf at 1.6 Å, S at 2.5 Å", "on_the_relaxed_bare_face": "each element's outermost atom lies at a depth of 0.0 Å for S and 1.6 Å for Hf", "hse06_gap_eV": 1.94, "r2scan_rvv10_gap_without_spin_orbit_coupling_eV": 1.41, "spin_orbit_coupling_included": true, "bare_ionisation_energy_eV": 6.54, "bare_electron_affinity_eV": 4.6}, "film": {"formula": "Ag2MoO4", "space_group": "Fd-3m", "lattice_lengths_A": [9.24, 9.24, 9.24], "face": "(110)", "cells_in_the_ending": 1, "outer_planes_before_relaxing": "AgO₂, Ag₂Mo₂O₄ at 1.6 Å (the cut goes through a plane of Ag₂O₄, and leaves it partly filled, with AgO₂)", "on_the_relaxed_bare_face": "each element's outermost atom lies at a depth of 0.0 Å for O, 0.2 Å for Ag and 1.4 Å for Mo", "note": "The lattice lengths are the unstrained crystal's, and the bare levels the strained film's.", "hse06_gap_eV": 3.5, "r2scan_rvv10_gap_without_spin_orbit_coupling_eV": 2.34, "spin_orbit_coupling_included": true, "bare_ionisation_energy_eV": 7.02, "bare_electron_affinity_eV": 3.53}, "fit": "1 cell of Ag₂MoO₄(110) on 3 of HfS₃(001), with [1-10] along [1-10], in 54.9 Å² and 156 atoms; the film is strained by −4.5% and −4.8% in the plane and +7.4% along its normal", "values": {"valence_offset_eV": 0.4, "conduction_offset_eV": 1.96, "work_of_separation_J_per_m2": 0.45, "shortest_distance_across_A": 2.49, "interface_dipole_eV": 0.89, "alignment": "staggered (type II), with the lower conduction edge in HfS₃ and the higher valence edge in Ag₂MoO₄"}, "standard_errors": {}, "definitions": {"valence_offset_eV": "The film's valence edge less the substrate's.", "conduction_offset_eV": "The film's conduction edge less the substrate's.", "work_of_separation_J_per_m2": "The energy to part the interface into two relaxed slabs, with the film still strained.", "shortest_distance_across_A": "The shortest distance between an atom of the substrate and one of the film.", "interface_dipole_eV": "How far joining raises the film's levels against the substrate's, from where a common vacuum level puts them."}, "search": ["the learned potential PET-MAD, with D3's dispersion, relaxed 32 placings, and has a work of separation of 0.49 J/m² for this one", "HfS₃ ends, before relaxing and in one cell of its face, in S₂, Hf at 1.6 Å, S at 2.5 Å", "Ag₂MoO₄ ends, before relaxing and in one cell of its face, in AgO₂, Ag₂Mo₂O₄ at 1.6 Å (the cut goes through a plane of Ag₂O₄, and leaves it partly filled, with AgO₂)"], "other_endings": [], "bonding": "shortest distance across 2.49 Å (Ag–S, the film's atom first); contacts within 1.17 times their covalent radii and 0.7 Å of both atoms' shortest: Ag–S 3.6 per nm² at 2.49–2.88 Å", "structure": {"cell_A": [[3.591, 5.096, 0.0], [-7.182, 5.096, 0.0], [0.0, 0.0, 60.48]], "symbols": "S S Hf S S Hf S S S S Hf S S Hf S S S S Hf S S Hf S S S S Hf S S Hf S S S S Hf S S Hf S S S S Hf S S Hf S S S S Hf S S Hf S S S S Hf S S Hf S S S S Hf S S Hf S S Ag O O Ag Ag Mo Mo O O O O O O Ag Ag O O Ag Ag Mo Mo O O O O O O Ag Ag O O Ag Ag Mo Mo O O O O O O Ag Ag O O Ag Ag Mo Mo O O O O O O Ag Ag O O Ag Ag Mo Mo O O O O O O Ag Ag O O Ag Ag Mo Mo O O O O O O Ag", "substrate_atoms": 72, "positions_from_the_learned_potential_A": [[-6.28, 4.94, 6.82], [-2.7, 7.01, 6.83], [-0.9, 5.97, 8.37], [-4.49, 3.43, 9.28], [-2.69, 5.97, 10.22], [-2.69, 8.52, 11.12], [-0.9, 7.48, 12.67], [-4.49, 4.45, 12.68], [-2.69, 6.12, 15.72], [-2.69, 8.19, 15.74], [-0.9, 7.15, 17.28], [-4.49, 4.6, 18.19], [-2.69, 7.15, 19.14], [-6.28, 4.6, 20.04], [-4.49, 3.56, 21.58], [-0.9, 5.63, 21.6], [-2.69, 7.3, 24.64], [-2.69, 9.37, 24.66], [-4.49, 3.23, 26.2], [-0.89, 5.78, 27.1], [-2.69, 8.33, 28.05], [-2.69, 5.79, 28.92], [-4.45, 4.73, 30.54], [-0.91, 6.82, 30.47], [0.9, 4.94, 6.82], [0.89, 1.92, 6.83], [-4.49, 5.97, 8.37], [-4.49, 8.52, 9.28], [-6.29, 5.97, 10.22], [0.9, 3.42, 11.12], [-4.49, 7.48, 12.67], [2.69, 4.45, 12.68], [-6.28, 6.12, 15.72], [0.9, 3.1, 15.74], [-4.49, 7.15, 17.28], [2.69, 4.6, 18.19], [0.9, 2.05, 19.14], [0.9, 4.6, 20.04], [-4.49, 8.65, 21.58], [-4.49, 5.63, 21.6], [0.9, 2.2, 24.64], [0.9, 4.28, 24.66], [-4.49, 8.33, 26.2], [-4.5, 5.78, 27.11], [0.9, 3.23, 28.06], [-6.31, 5.77, 28.95], [2.7, 4.74, 30.51], [-4.5, 6.81, 30.52], [-2.69, 4.94, 6.82], [-2.7, 1.92, 6.83], [-0.9, 0.88, 8.37], [-0.9, 3.43, 9.28], [0.9, 5.97, 10.22], [-2.69, 3.42, 11.12], [-0.9, 2.38, 12.67], [-0.9, 4.45, 12.68], [0.9, 6.12, 15.72], [-2.69, 3.1, 15.74], [-0.9, 2.05, 17.28], [-0.9, 4.6, 18.19], [-2.69, 2.05, 19.14], [-2.69, 4.6, 20.04], [-0.9, 3.56, 21.58], [2.69, 5.63, 21.6], [-2.69, 2.2, 24.64], [-2.69, 4.28, 24.66], [-0.9, 3.23, 26.2], [-0.89, 0.68, 27.1], [-2.69, 3.23, 28.05], [0.92, 5.78, 28.95], [-0.89, 4.75, 30.46], [-0.9, 1.71, 30.48], [-3.81, 8.71, 53.66], [-4.49, 5.4, 53.02], [-2.03, 7.46, 53.66], [-0.02, 4.1, 51.81], [-1.8, 1.55, 51.8], [-5.66, 6.2, 52.07], [-1.64, 7.16, 51.99], [-3.59, 2.68, 51.64], [-0.12, 0.46, 52.49], [-1.67, 5.4, 51.65], [1.58, 2.89, 52.46], [-2.78, 7.96, 50.88], [-5.27, 5.91, 50.38], [-3.09, 4.36, 50.13], [2.65, 4.12, 50.2], [0.8, 5.45, 49.71], [-0.84, 2.78, 49.76], [-5.48, 4.13, 48.44], [-3.66, 6.7, 48.45], [-0.11, 6.08, 48.35], [-0.01, 2.19, 48.33], [1.66, 2.82, 48.31], [-1.8, 5.49, 48.4], [-0.05, 0.4, 48.32], [-3.72, 2.77, 48.4], [-0.85, 2.77, 46.87], [0.68, 5.53, 46.87], [2.61, 4.15, 46.6], [-2.78, 4.15, 46.6], [-4.71, 5.53, 46.33], [-2.64, 7.86, 46.34], [-0.08, 4.15, 44.85], [-1.88, 1.6, 44.85], [-5.51, 6.07, 44.85], [-1.85, 7.33, 44.85], [-3.76, 2.84, 44.85], [-0.0, 0.36, 44.85], [-1.88, 5.55, 44.85], [1.71, 2.74, 44.85], [-2.64, 7.87, 43.36], [-4.71, 5.53, 43.36], [-2.78, 4.15, 43.1], [2.61, 4.15, 43.1], [0.68, 5.53, 42.82], [-0.85, 2.77, 42.83], [-5.47, 4.15, 41.34], [-3.67, 6.7, 41.34], [-0.12, 6.07, 41.34], [-0.05, 2.23, 41.34], [1.63, 2.84, 41.34], [-1.8, 5.45, 41.34], [-0.08, 0.46, 41.34], [-3.68, 2.74, 41.34], [-0.85, 2.77, 39.86], [0.68, 5.53, 39.86], [2.61, 4.15, 39.59], [-2.78, 4.15, 39.59], [-4.71, 5.53, 39.32], [-2.64, 7.86, 39.32], [-0.05, 4.19, 37.8], [-1.94, 1.53, 37.84], [-5.5, 6.09, 37.84], [-1.85, 7.31, 37.83], [-3.76, 2.84, 37.82], [0.01, 0.36, 37.81], [-1.87, 5.52, 37.83], [1.68, 2.77, 37.83], [-2.68, 7.91, 36.41], [-4.66, 5.52, 36.41], [-2.7, 4.23, 35.96], [2.43, 4.45, 36.04], [0.17, 5.62, 35.67], [-0.89, 2.65, 35.96], [-5.61, 4.28, 34.29], [-3.78, 6.86, 34.27], [-0.37, 6.3, 34.14], [-0.04, 2.3, 34.44], [1.64, 2.92, 34.52], [-2.06, 5.76, 33.75], [-0.04, 0.54, 34.14], [-3.87, 3.03, 34.21], [-0.88, 3.14, 33.18], [0.73, 5.78, 32.94], [-2.85, 4.04, 32.33]], "relaxed_positions_A": [[-6.28, 4.94, 6.82], [-2.7, 7.01, 6.83], [-0.9, 5.97, 8.37], [-4.49, 3.43, 9.28], [-2.69, 5.97, 10.22], [-2.69, 8.52, 11.12], [-0.9, 7.48, 12.67], [-4.49, 4.45, 12.68], [-2.69, 6.12, 15.72], [-2.69, 8.19, 15.74], [-0.9, 7.15, 17.28], [-4.49, 4.6, 18.19], [-2.69, 7.15, 19.14], [-6.28, 4.6, 20.04], [-4.49, 3.56, 21.58], [-0.9, 5.63, 21.6], [-2.69, 7.3, 24.64], [-2.69, 9.37, 24.66], [-4.49, 3.23, 26.2], [-0.89, 5.79, 27.1], [-2.69, 8.33, 28.06], [-2.69, 5.79, 28.94], [-4.44, 4.74, 30.58], [-0.92, 6.82, 30.5], [0.9, 4.94, 6.82], [0.89, 1.92, 6.83], [-4.49, 5.97, 8.37], [-4.49, 8.52, 9.28], [-6.29, 5.97, 10.22], [0.9, 3.42, 11.12], [-4.49, 7.48, 12.67], [2.69, 4.45, 12.68], [-6.28, 6.12, 15.72], [0.9, 3.1, 15.74], [-4.49, 7.15, 17.28], [2.69, 4.6, 18.19], [0.9, 2.05, 19.14], [0.9, 4.6, 20.04], [-4.49, 8.65, 21.58], [-4.49, 5.63, 21.6], [0.9, 2.2, 24.64], [0.9, 4.28, 24.66], [-4.49, 8.33, 26.2], [-4.5, 5.78, 27.11], [0.9, 3.23, 28.06], [-6.31, 5.77, 28.97], [2.71, 4.74, 30.54], [-4.51, 6.82, 30.53], [-2.69, 4.94, 6.82], [-2.7, 1.92, 6.83], [-0.9, 0.88, 8.37], [-0.9, 3.43, 9.28], [0.9, 5.97, 10.22], [-2.69, 3.42, 11.12], [-0.9, 2.38, 12.67], [-0.9, 4.45, 12.68], [0.9, 6.12, 15.72], [-2.69, 3.1, 15.74], [-0.9, 2.05, 17.28], [-0.9, 4.6, 18.19], [-2.69, 2.05, 19.14], [-2.69, 4.6, 20.04], [-0.9, 3.56, 21.58], [2.69, 5.63, 21.6], [-2.69, 2.2, 24.64], [-2.69, 4.28, 24.66], [-0.9, 3.23, 26.2], [-0.89, 0.68, 27.1], [-2.69, 3.23, 28.06], [0.91, 5.78, 28.96], [-0.88, 4.74, 30.48], [-0.91, 1.72, 30.49], [-3.83, 8.73, 53.65], [-4.51, 5.42, 53.01], [-2.05, 7.48, 53.66], [-0.03, 4.12, 51.81], [-1.82, 1.57, 51.8], [-5.68, 6.23, 52.07], [-1.66, 7.18, 51.98], [-3.61, 2.7, 51.63], [-0.14, 0.48, 52.49], [-1.69, 5.43, 51.65], [1.57, 2.91, 52.46], [-2.79, 7.98, 50.88], [-5.29, 5.93, 50.37], [-3.11, 4.38, 50.13], [2.63, 4.14, 50.2], [0.78, 5.47, 49.71], [-0.85, 2.8, 49.76], [-5.5, 4.15, 48.44], [-3.68, 6.72, 48.44], [-0.13, 6.1, 48.34], [-0.03, 2.21, 48.32], [1.64, 2.84, 48.31], [-1.81, 5.51, 48.4], [-0.07, 0.42, 48.31], [-3.74, 2.79, 48.4], [-0.86, 2.79, 46.87], [0.66, 5.55, 46.87], [2.59, 4.17, 46.6], [-2.8, 4.17, 46.6], [-4.72, 5.55, 46.33], [-2.66, 7.89, 46.33], [-0.1, 4.17, 44.84], [-1.9, 1.62, 44.84], [-5.52, 6.09, 44.85], [-1.86, 7.35, 44.85], [-3.78, 2.86, 44.84], [-0.02, 0.38, 44.85], [-1.9, 5.57, 44.85], [1.69, 2.77, 44.85], [-2.66, 7.89, 43.36], [-4.72, 5.55, 43.36], [-2.8, 4.17, 43.09], [2.59, 4.17, 43.09], [0.66, 5.55, 42.82], [-0.86, 2.79, 42.82], [-5.49, 4.17, 41.34], [-3.69, 6.72, 41.34], [-0.14, 6.09, 41.34], [-0.07, 2.25, 41.34], [1.61, 2.86, 41.34], [-1.82, 5.47, 41.34], [-0.1, 0.48, 41.34], [-3.69, 2.77, 41.34], [-0.86, 2.79, 39.85], [0.66, 5.55, 39.85], [2.59, 4.17, 39.58], [-2.8, 4.17, 39.58], [-4.72, 5.55, 39.31], [-2.66, 7.89, 39.32], [-0.08, 4.19, 37.8], [-1.93, 1.57, 37.88], [-5.51, 6.1, 37.83], [-1.87, 7.34, 37.83], [-3.79, 2.85, 37.81], [0.01, 0.35, 37.78], [-1.9, 5.55, 37.82], [1.66, 2.78, 37.82], [-2.7, 7.94, 36.4], [-4.65, 5.53, 36.39], [-2.67, 4.21, 36.01], [2.43, 4.46, 36.02], [0.2, 5.54, 35.68], [-0.89, 2.58, 35.93], [-5.61, 4.26, 34.41], [-3.79, 6.85, 34.35], [-0.34, 6.28, 34.17], [-0.05, 2.3, 34.39], [1.62, 2.94, 34.47], [-2.05, 5.77, 33.77], [-0.02, 0.55, 34.05], [-3.84, 3.0, 34.29], [-0.93, 3.14, 33.15], [0.72, 5.79, 32.92], [-2.9, 4.08, 32.42]], "largest_force_eV_per_A": 0.04}, "notes_on_the_results": {"warnings": ["Ag₂MoO₄'s bare levels, and so the dipole, are those of its partly filled plane, and may be far from a real surface's. So may the line-up, where the crystals hardly bond."]}, "run_times": ["structure search with the learned potential PET-MAD and D3 (156 atoms): 334 s on 16 vCPUs (AMD EPYC).", "r²SCAN+rVV10 potentials and edges of a bulk crystal in our DFT code, 2 runs (8 to 14 atoms): 7 to 8 s each on 16 vCPUs (Intel Xeon).", "HSE06 band edges of a bulk crystal in our DFT code, 2 runs (8 to 14 atoms): 13 s each on 16 vCPUs (AMD EPYC, Intel Xeon).", "r²SCAN+rVV10 relaxation of a slab in our DFT code, 3 runs (72 to 156 atoms): 79 to 453 s each on 16 vCPUs (AMD EPYC, Intel Xeon).", "r²SCAN+rVV10 single point of a slab in our DFT code, 3 runs (72 to 156 atoms): 71 to 350 s each on 16 vCPUs (Intel Xeon)."]}